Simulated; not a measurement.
{"subject": "a clean grain boundary", "material": "MoP (WC type)", "boundary": "Σ7 (21-30) twin boundary", "method": "Plane-wave PAW DFT in our DFT code, at 0 K, without vibrations or spin–orbit coupling. The cell is a periodic bicrystal of 48 atoms, with two equivalent boundaries about 13 Å apart. r²SCAN relaxed its atoms (to 0.01 eV/Å, from a shaken start in place of the program's test for saddles) and its third vector, with the other two held at r²SCAN's bulk lattice. The boundary's energy is the bicrystal's excess over the perfect crystal, on the same k-points in the plane. The work of separation is the energy to part one boundary into two faces in the same repeat, so it has no plastic work and no larger reconstruction. The faces are as the cut leaves them, and may keep part of the boundary. r²SCAN relaxed the faces on a coarser mesh, and their energy is on the bicrystal's. The values in PBEsol and RPBE are single points on r²SCAN's structures, scaled evenly to each method's own bulk volume. The bicrystal's mesh has 128 k-points, a Gaussian smearing of 0.15 eV is extrapolated to none, and the smooth cutoff's middle is 450 eV in r²SCAN, 450 eV in PBEsol and 450 eV in RPBE. The search for lower electronic states was on for these energies.", "search": "Potentials only proposed the structures. 907 trials, many with annealing, varied the grains' slide and the boundary's number of atoms, in repeats of up to 2 coincidence cells, at the crystal's own composition. Most ran on the learned potential NEP89, and the learned potential PET-MAD ranked the best. The first two searches, which were independent, ended on the same energy. No other form came close on the potential, and r²SCAN relaxed this one. The cut is the weakest that the potential found among 34 flat and wavy ones.", "lab_check": "Our energies of conducting compounds' boundaries have no lab check, as we found no usable measurement.", "our_tests": "These are of samples from all our crystals. Of 62 boundaries searched again, about three times as long and from other seeds, 4 fell by 3 to 5% in energy and no other by over 1%. In 30, grains 1.7 times as thick changed the energy by 1.3% on average (at most 6.5%), and the excess volume by 0.03 Å (10% of its mean). Relaxing 13 again, with no symmetry and the program's own tolerances and test for saddles, left 12 within 0.5%, while one grain of the other transformed. On six, VASP's r²SCAN was within 3% of our DFT code's in the work of separation, and in the energy within 4%, or 0.003 J/m² for a twin of 0.02.", "doubts": ["Its work of separation is an upper bound, as a larger repeat or a further search may find a weaker cut."], "geometry": {"relation": "The upper grain is the lower one turned by 180° about the boundary's normal.", "disorientation_deg": 38.2, "lower_grain's_directions": {"x": "[0001]", "y": "[4-510]"}, "r²SCAN_lattice_constants_A": [3.235, 3.235, 3.181], "in_series": ["twins by 180° on planes through [0001], at 21.8° (twice the plane's angle to (11-20))", "twins by 180° about the boundary's normal"]}, "boundary_energy_J_m2": {"r²SCAN": 1.171, "PBEsol": 1.135, "RPBE": 1.028}, "work_of_separation_J_m2": {"r²SCAN": 3.85, "PBEsol": 4.27, "RPBE": 3.27}, "agreement": "The methods agree on the sign of the boundary's energy, and span 12% of r²SCAN's value. The methods agree on the sign of the work of separation, and span 26% of r²SCAN's value.", "r²SCAN_plain_faces": {"about": "r²SCAN relaxed the perfect crystal's slab, 14 Å thick or more and in its smallest repeat, at the flat cut on this plane that the potential found weakest. Where the grains' planes differ, it's the mean of their two slabs. The work to those faces is the work of that cleaving less the boundary's energy.", "work_of_cleaving_the_perfect_crystal_J_m2": 5.02, "work_of_separation_to_those_faces_J_m2": 3.85}, "r²SCAN_form": {"about": "A bond joins unlike atoms within 3.07 Å, so any between like atoms go uncounted. An atom is disturbed if its nearest shells, of twelve or more atoms, lie, as a root mean square, over a tenth of the shortest bond from their places in either grain. A hole's radius is the distance from its middle to the nearest nucleus. Counts are for one boundary.", "excess_volume_A3_per_A2": 0.14, "repeat_in_coincidence_cells": 1, "repeat's_area_A2": 27.2, "the_boundary's_plane_is": "no mirror or glide plane", "disturbed_atoms_per_nm2": 44.1, "net_bonds_missing_per_nm2": 7.3, "bonds_cut_in_separation_per_nm2": 14.7, "shortest_distances_A": {"bicrystal": {"Mo–Mo": 3.0, "Mo–P": 2.33, "P–P": 2.7}, "bulk": {"Mo–Mo": 3.18, "Mo–P": 2.45, "P–P": 3.18}}, "roomiest_hole's_radius_A": {"bicrystal": 2.11, "bulk": 2.03}}, "r²SCAN_sites": {"about": "The 12 most disturbed of the boundary's unlike sites, and then the bulk's.", "columns": ["element", "height_over_the_boundary_A", "in_each_repeat", "bonds", "shortest_bond_A", "mean_bond_A", "voronoi_volume_A3", "bader_charge_e"], "rows": [["P", 0.56, 1, 5, 2.52, 2.56, 15.7, -0.63], ["Mo", 0.5, 1, 5, 2.37, 2.45, 15.3, 0.72], ["Mo", -0.85, 1, 5, 2.4, 2.53, 15.6, 0.65], ["P", -0.42, 1, 5, 2.33, 2.45, 15.8, -0.72], ["Mo", 1.62, 1, 5, 2.33, 2.39, 14.5, 0.74], ["P", -1.52, 1, 5, 2.43, 2.46, 14.7, -0.67], ["P", 1.86, 1, 7, 2.37, 2.48, 13.5, -0.93], ["Mo", -1.78, 1, 7, 2.46, 2.5, 14.1, 0.91], ["Mo", 2.45, 1, 6, 2.45, 2.47, 14.7, 0.85], ["P", 2.86, 1, 6, 2.42, 2.44, 14.5, -0.85], ["Mo", -2.99, 1, 6, 2.43, 2.44, 14.3, 0.82], ["P", -2.57, 1, 6, 2.4, 2.43, 14.1, -0.86], ["Mo", "bulk", null, 6, 2.45, 2.45, 14.4, 0.81], ["P", "bulk", null, 6, 2.45, 2.45, 14.4, -0.81]]}, "r²SCAN_structure": {"about": "The relaxed bicrystal, in Cartesian Å. One boundary lies at z = 12.85, and the other at about 0.", "cell": [[3.181, 0.0, 0.0], [0.0, 8.56, 0.0], [0.0, 0.0, 25.695]], "atoms": ["Mo 2.39 5.04 0.50", "P 0.80 7.02 0.56", "Mo 2.39 2.13 1.62", "P 0.80 3.91 1.86", "Mo 2.39 7.54 2.45", "P 0.80 0.79 2.86", "Mo 2.39 4.55 3.63", "P 0.80 6.37 3.91", "Mo 2.39 1.44 4.64", "P 0.80 3.28 5.00", "Mo 2.39 6.97 5.68", "P 0.80 0.23 6.07", "Mo 2.39 3.90 6.76", "P 0.80 5.75 7.11", "Mo 2.39 0.84 7.84", "P 0.80 2.67 8.15", "Mo 2.39 6.36 8.89", "P 0.80 8.19 9.28", "Mo 2.39 3.33 9.86", "P 0.80 5.13 10.28", "Mo 2.39 0.28 11.06", "P 0.80 2.17 11.33", "Mo 2.39 5.67 12.00", "P 0.80 7.54 12.42", "Mo 0.80 3.52 13.35", "P 2.39 1.54 13.41", "Mo 0.80 6.43 14.47", "P 2.39 4.65 14.71", "Mo 0.80 1.02 15.30", "P 2.39 7.77 15.71", "Mo 0.80 4.01 16.47", "P 2.39 2.19 16.75", "Mo 0.80 7.12 17.48", "P 2.39 5.28 17.84", "Mo 0.80 1.59 18.53", "P 2.39 8.33 18.92", "Mo 0.80 4.66 19.61", "P 2.39 2.81 19.96", "Mo 0.80 7.72 20.69", "P 2.39 5.89 20.99", "Mo 0.80 2.20 21.74", "P 2.39 0.37 22.12", "Mo 0.80 5.23 22.71", "P 2.39 3.43 23.13", "Mo 0.80 8.28 23.91", "P 2.39 6.39 24.18", "Mo 0.80 2.89 24.84", "P 2.39 1.02 25.27"]}, "notes_on_the_results": {"doubts": ["In r²SCAN and RPBE the cleaved cell is spin-polarised."]}, "run_times": ["search for the boundary's low forms, on the learned potential NEP89 (in LAMMPS) and the learned potential PET-MAD, 2 runs: 341 to 345 s each on 16 vCPUs (AMD EPYC).", "r²SCAN relaxation of the bulk, in our DFT code (2 atoms): 25 s on 16 vCPUs (AMD EPYC).", "r²SCAN relaxation of one form of the boundary, with single points of it and of the perfect crystal, in our DFT code (48 atoms): 125 s on 16 vCPUs (AMD EPYC).", "r²SCAN single points of the bicrystal and the perfect crystal, in our DFT code (48 atoms): 404 s on 16 vCPUs (Intel Xeon).", "search for the weakest cut, on the learned potential PET-MAD (48 atoms): 58 s on 16 vCPUs (AMD EPYC).", "r²SCAN relaxation and single point of the cleaved cell, in our DFT code, 2 runs (28 to 48 atoms): 569 to 2,537 s each on 16 vCPUs (AMD EPYC, Intel Xeon).", "PBEsol relaxation of the bulk, in our DFT code (2 atoms): 21 s on 16 vCPUs (AMD EPYC).", "PBEsol single points of the bicrystal and the perfect crystal, in our DFT code (48 atoms): 121 s on 16 vCPUs (AMD EPYC).", "PBEsol single point of the cleaved cell, in our DFT code (48 atoms): 411 s on 16 vCPUs (AMD EPYC).", "RPBE relaxation of the bulk, in our DFT code (2 atoms): 25 s on 16 vCPUs (AMD EPYC).", "RPBE single points of the bicrystal and the perfect crystal, in our DFT code (48 atoms): 434 s on 16 vCPUs (Intel Xeon).", "RPBE single point of the cleaved cell, in our DFT code (48 atoms): 465 s on 16 vCPUs (Intel Xeon).", "search for the perfect crystal's weakest flat cut, on the learned potential PET-MAD (28 atoms): 14 s on 8 vCPUs (AMD EPYC)."]}